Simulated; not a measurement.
{"material": "P6₃/mmc BN(0001) on Pm-3m Mg₃NF₃(100)", "family": "junctions of semiconductors and insulators", "design": {"substrate": "Mg3NF3", "film": "BN", "fit": 1}, "method": "One abrupt interface between two stoichiometric slabs in vacuum, at 0 K, with the film strained to the substrate. Indices are on the axes of each space group's standard setting. Each crystal was relaxed beforehand in r²SCAN+rVV10 in VASP. The learned potential PET-MAD ranked its faces and endings, and with D3 chose the arrangement, and but for magnetic metals and some other magnets set the film's thinning and inner displacements and each slab's far face, which DFT holds as they are. r²SCAN+rVV10 in our DFT code (PAW, 480 eV, dipole correction) relaxed up to 6 Å on each side of the interface, and the same atoms of each slab alone, for up to three pairs of endings. The values are those of the pair with the highest work of separation less the cost of its two cuts, which is the potential's less what the bare slabs gain in DFT. Band edges are those of the unstrained bulk crystals in HSE06, plus any spin–orbit shift from r²SCAN in VASP, lined up by the atoms' potentials in each slab's middle, and followed to the interface along any field there.", "check_against_measurements": {"summary": "The valence offsets were compared with published measurements on 103 pairs, whatever face was measured, and the conduction offsets on 40, many of them derived from measured gaps. They were 0.91 and 0.93 eV off (root mean square). Half of the valence offsets were within 0.38 eV, but 19 missed by over 1 eV, and the worst by 3.9 eV. Sorted afterwards, those with a face that is said to be made neutral by a partly filled plane, or with a warning of a field, did no better than predicting no change, and those with a gap of over 6 eV were about 1.2 eV off. The work and the dipole are unchecked. About a fifth of the library was added after this comparison: most of its magnets, ordered alloys and semimetals, every crystal of over 24 atoms, and those with Pr, Nd or a noble gas.", "properties": {"valence offset": {"bar": "missed, with a mean error in a change of 0.92 eV, against a bar of 0.35 and 1.76 for predicting no change", "least_change_taken_as_resolved": "0.95 eV"}, "conduction offset": {"bar": "missed, with a mean error in a change of 0.70 eV, against a bar of 0.35 and 1.42 for predicting no change", "least_change_taken_as_resolved": "0.95 eV"}}}, "warnings": ["Nothing tests how far the two crystals would react in time, or whether this interface could be grown. Other faces, endings or oxygen contents can give very different values."], "caution": "Some of these results are doubtful; see the notes after them.", "substrate": {"formula": "Mg3NF3", "space_group": "Pm-3m", "lattice_lengths_A": [4.181, 4.181, 4.181], "face": "(100)", "cells_in_the_ending": 1, "outer_planes_before_relaxing": "Mg₂NF, MgF₂ at 2.1 Å", "on_the_relaxed_bare_face": "each element's outermost atom lies at a depth of 0.0 Å for F, 0.2 Å for Mg and 0.2 Å for N", "hse06_gap_eV": 5.48, "r2scan_rvv10_gap_without_spin_orbit_coupling_eV": 4.52, "spin_orbit_coupling_included": false, "bare_ionisation_energy_eV": 6.04, "bare_electron_affinity_eV": 0.56}, "film": {"formula": "BN", "space_group": "P6_3/mmc", "lattice_lengths_A": [2.502, 2.502, 6.471], "face": "(0001)", "cells_in_the_ending": 1, "outer_planes_before_relaxing": "BN, BN at 3.2 Å", "on_the_relaxed_bare_face": "each element's outermost atom lies at a depth of 0.0 Å for B and 0.0 Å for N", "note": "The lattice lengths are the unstrained crystal's, and the bare levels the strained film's.", "hse06_gap_eV": 5.52, "r2scan_rvv10_gap_without_spin_orbit_coupling_eV": 4.72, "spin_orbit_coupling_included": false, "bare_ionisation_energy_eV": 6.37, "bare_electron_affinity_eV": 0.85}, "fit": "10 cells of BN(0001) on 3 of Mg₃NF₃(100), with [1-100] along [010], in 52.4 Å² and 225 atoms; the film is strained by +0.3% and −3.5% in the plane and −0.8% along its normal", "values": {"valence_offset_eV": 0.16, "conduction_offset_eV": 0.19, "work_of_separation_J_per_m2": 0.41, "shortest_distance_across_A": 1.65, "interface_dipole_eV": 0.49, "alignment": "staggered (type II), with the lower conduction edge in Mg₃NF₃ and the higher valence edge in BN"}, "standard_errors": {"work_of_separation_J_per_m2": 0.01, "valence_offset_eV": 0.85, "conduction_offset_eV": 0.85, "interface_dipole_eV": 0.49, "shortest_distance_across_A": 0.48}, "definitions": {"valence_offset_eV": "The film's valence edge less the substrate's.", "conduction_offset_eV": "The film's conduction edge less the substrate's.", "work_of_separation_J_per_m2": "The energy to part the interface into two relaxed slabs, with the film still strained.", "shortest_distance_across_A": "The shortest distance between an atom of the substrate and one of the film.", "interface_dipole_eV": "How far joining raises the film's levels against the substrate's, from where a common vacuum level puts them.", "standard_errors": "Rough allowances for tied endings, a field in a slab, charge in r²SCAN's bands or a semimetal's gap on the k-mesh. They aren't statistical, and leave out the method's own error."}, "search": ["the learned potential PET-MAD, with D3's dispersion, relaxed 32 placings of 2 pairs of endings, and has a work of separation of 0.42 J/m² for this one", "Mg₃NF₃ ends, before relaxing and in one cell of its face, in Mg₂NF, MgF₂ at 2.1 Å", "BN ends, before relaxing and in one cell of its face, in BN, BN at 3.2 Å"], "other_endings": ["in the same DFT with Mg₃NF₃ ending in MgF₂, Mg₂NF at 2.1 Å, which ranks 0.03 J/m² behind: valence offset −1.54 eV, conduction offset −1.51 eV, dipole −0.49 eV and work of separation 0.39 J/m², with a bare ionisation energy of 5.32 eV for Mg₃NF₃ and N–Mg nearest across (its joined cell's furthest atom, of N, moved 0.35 Å)", "another pair of endings ties with the first, in this ranking or in the potential's alone, so its values could have come first"], "bonding": "shortest distance across 1.65 Å (B–N, the film's atom first); contacts within 1.17 times their covalent radii and 0.7 Å of both atoms' shortest: B–N 1.9 per nm² at 1.65 Å, N–Mg 1.9 per nm² at 2.20 Å", "structure": {"cell_A": [[4.181, 0.0, 0.0], [0.0, 12.544, 0.0], [0.0, 0.0, 51.2]], "symbols": "Mg F F Mg Mg N F Mg F F Mg Mg N F Mg F F Mg Mg N F Mg F F Mg Mg N F Mg F F Mg Mg N F Mg F F Mg Mg N F Mg F F Mg Mg N F Mg F F Mg Mg N F Mg F F Mg Mg N F Mg F F Mg Mg N F Mg F F Mg Mg N F Mg F F Mg Mg N F Mg F F Mg Mg N F Mg F F Mg Mg N F Mg F F Mg Mg N F B N B N B N B N B N B N B N B N B N B N B N B N B N B N B N B N B N B N B N B N B N B N B N B N B N B N B N B N B N B N B N B N B N B N B N B N B N B N B N B N B N B N B N B N B N B N B N B N B N B N B N B N B N B N B N B N B N B N B N B N", "substrate_atoms": 105, "positions_from_the_learned_potential_A": [[2.09, 2.09, 6.58], [2.08, 12.54, 6.51], [4.18, 2.09, 6.51], [4.18, 2.09, 8.6], [2.09, 12.54, 8.6], [2.09, 2.09, 8.63], [4.18, 12.54, 8.64], [2.09, 2.09, 10.72], [2.09, 12.54, 10.72], [4.18, 2.09, 10.72], [0.0, 2.09, 12.82], [2.09, 0.0, 12.82], [2.09, 2.09, 12.82], [0.0, 0.0, 12.82], [2.09, 2.09, 14.91], [2.09, 0.0, 14.91], [0.0, 2.09, 14.91], [0.0, 2.09, 17.0], [2.09, 0.0, 17.0], [2.09, 2.09, 17.0], [0.0, 0.0, 17.0], [2.09, 2.09, 19.09], [2.09, 0.0, 19.09], [0.0, 2.09, 19.09], [0.01, 2.09, 21.18], [2.1, 0.0, 21.18], [2.1, 2.1, 21.18], [0.01, 0.0, 21.17], [2.11, 2.07, 23.27], [2.11, 0.0, 23.26], [0.02, 2.08, 23.26], [0.03, 2.07, 25.37], [2.13, 0.0, 25.44], [2.12, 2.07, 25.35], [0.03, 0.0, 25.57], [2.09, 6.27, 6.58], [2.08, 4.18, 6.51], [4.18, 6.27, 6.51], [4.18, 6.27, 8.6], [2.09, 4.18, 8.6], [2.09, 6.27, 8.63], [4.18, 4.18, 8.64], [2.09, 6.27, 10.72], [2.09, 4.18, 10.72], [4.18, 6.27, 10.72], [0.0, 6.27, 12.82], [2.09, 4.18, 12.82], [2.09, 6.27, 12.82], [0.0, 4.18, 12.82], [2.09, 6.27, 14.91], [2.09, 4.18, 14.91], [0.0, 6.27, 14.91], [0.0, 6.27, 17.0], [2.09, 4.18, 17.0], [2.09, 6.27, 17.0], [0.0, 4.18, 17.0], [2.09, 6.27, 19.09], [2.09, 4.18, 19.09], [0.0, 6.27, 19.09], [4.18, 6.27, 21.18], [2.09, 4.18, 21.19], [2.09, 6.27, 21.2], [0.0, 4.19, 21.2], [2.07, 6.27, 23.3], [2.1, 4.23, 23.32], [4.16, 6.27, 23.34], [4.16, 6.27, 25.37], [2.13, 4.12, 25.43], [2.06, 6.27, 25.51], [0.02, 4.2, 25.35], [2.09, 10.45, 6.58], [2.08, 8.36, 6.51], [4.18, 10.45, 6.51], [4.18, 10.45, 8.6], [2.09, 8.36, 8.6], [2.09, 10.45, 8.63], [4.18, 8.36, 8.64], [2.09, 10.45, 10.72], [2.09, 8.36, 10.72], [4.18, 10.45, 10.72], [0.0, 10.45, 12.82], [2.09, 8.36, 12.82], [2.09, 10.45, 12.82], [0.0, 8.36, 12.82], [2.09, 10.45, 14.91], [2.09, 8.36, 14.91], [0.0, 10.45, 14.91], [0.0, 10.45, 17.0], [2.09, 8.36, 17.0], [2.09, 10.45, 17.0], [0.0, 8.36, 17.0], [2.09, 10.45, 19.09], [2.09, 8.36, 19.09], [0.0, 10.45, 19.09], [0.01, 10.45, 21.18], [2.09, 8.36, 21.19], [2.1, 10.45, 21.18], [0.0, 8.35, 21.2], [2.11, 10.47, 23.27], [2.1, 8.32, 23.32], [0.02, 10.46, 23.26], [0.03, 10.47, 25.37], [2.13, 8.42, 25.42], [2.12, 10.47, 25.35], [0.02, 8.35, 25.34], [2.55, 10.02, 44.69], [1.87, 11.27, 44.69], [1.82, 11.26, 41.39], [2.51, 10.0, 41.39], [2.53, 10.02, 38.09], [1.84, 11.27, 38.09], [1.84, 11.27, 34.87], [2.53, 10.02, 34.87], [2.51, 10.02, 31.6], [1.83, 11.28, 31.63], [1.8, 11.26, 28.41], [2.47, 10.0, 28.48], [2.55, 12.53, 44.69], [1.87, 1.24, 44.69], [1.82, 1.22, 41.39], [2.51, 12.51, 41.39], [2.53, 12.53, 38.09], [1.84, 1.24, 38.09], [1.84, 1.24, 34.87], [2.53, 12.53, 34.87], [2.51, 12.53, 31.64], [1.83, 1.25, 31.64], [1.8, 1.28, 28.41], [2.47, 12.54, 28.32], [0.46, 11.27, 44.69], [3.96, 12.53, 44.69], [3.91, 12.51, 41.39], [0.42, 11.26, 41.39], [0.44, 11.27, 38.09], [3.94, 12.53, 38.09], [3.93, 12.53, 34.87], [0.44, 11.27, 34.87], [0.42, 11.28, 31.63], [3.92, 12.54, 31.64], [3.89, 12.54, 28.39], [0.38, 11.27, 28.4], [2.55, 2.49, 44.69], [1.87, 3.75, 44.69], [1.82, 3.73, 41.39], [2.51, 2.48, 41.39], [2.53, 2.49, 38.09], [1.84, 3.75, 38.09], [1.84, 3.75, 34.87], [2.53, 2.49, 34.87], [2.51, 2.5, 31.61], [1.83, 3.76, 31.57], [1.8, 3.79, 28.2], [2.47, 2.54, 28.49], [0.46, 1.24, 44.69], [3.96, 2.49, 44.69], [3.91, 2.48, 41.39], [0.42, 1.22, 41.39], [0.44, 1.24, 38.09], [3.94, 2.49, 38.09], [3.93, 2.49, 34.87], [0.44, 1.24, 34.87], [0.42, 1.25, 31.64], [3.92, 2.5, 31.61], [3.88, 2.54, 28.41], [0.38, 1.27, 28.4], [2.55, 5.0, 44.69], [1.87, 6.26, 44.69], [1.82, 6.24, 41.39], [2.51, 4.98, 41.39], [2.53, 5.0, 38.09], [1.84, 6.26, 38.09], [1.84, 6.25, 34.87], [2.53, 5.0, 34.87], [2.52, 5.01, 31.53], [1.83, 6.26, 31.5], [1.84, 6.27, 27.13], [2.47, 4.96, 27.72], [0.46, 3.75, 44.69], [3.96, 5.0, 44.69], [3.91, 4.98, 41.39], [0.42, 3.73, 41.39], [0.44, 3.75, 38.09], [3.94, 5.0, 38.09], [3.93, 5.0, 34.87], [0.44, 3.75, 34.87], [0.42, 3.76, 31.57], [3.92, 5.01, 31.52], [3.88, 5.02, 27.87], [0.38, 3.8, 28.23], [2.55, 7.51, 44.69], [1.87, 8.77, 44.69], [1.82, 8.75, 41.39], [2.51, 7.49, 41.39], [2.53, 7.51, 38.09], [1.84, 8.76, 38.09], [1.84, 8.76, 34.87], [2.53, 7.51, 34.87], [2.51, 7.52, 31.52], [1.83, 8.77, 31.56], [1.8, 8.75, 28.19], [2.47, 7.58, 27.72], [0.46, 6.26, 44.69], [3.96, 7.51, 44.69], [3.91, 7.49, 41.39], [0.42, 6.24, 41.39], [0.44, 6.26, 38.09], [3.94, 7.51, 38.09], [3.93, 7.51, 34.87], [0.44, 6.25, 34.87], [0.43, 6.26, 31.51], [3.92, 7.52, 31.52], [3.88, 7.52, 27.87], [0.36, 6.27, 27.54], [0.46, 8.77, 44.69], [3.96, 10.02, 44.69], [3.91, 10.0, 41.39], [0.42, 8.75, 41.39], [0.44, 8.76, 38.09], [3.94, 10.02, 38.09], [3.93, 10.02, 34.87], [0.44, 8.76, 34.87], [0.42, 8.77, 31.56], [3.92, 10.03, 31.6], [3.88, 10.0, 28.41], [0.38, 8.75, 28.23]], "relaxed_positions_A": [[2.09, 2.09, 6.58], [2.08, 12.54, 6.51], [4.18, 2.09, 6.51], [4.18, 2.09, 8.6], [2.09, 12.54, 8.6], [2.09, 2.09, 8.63], [4.18, 12.54, 8.64], [2.09, 2.09, 10.72], [2.09, 12.54, 10.72], [4.18, 2.09, 10.72], [0.0, 2.09, 12.82], [2.09, 0.0, 12.82], [2.09, 2.09, 12.82], [0.0, 0.0, 12.82], [2.09, 2.09, 14.91], [2.09, 0.0, 14.91], [0.0, 2.09, 14.91], [0.0, 2.09, 17.0], [2.09, 0.0, 17.0], [2.09, 2.09, 17.0], [0.0, 0.0, 17.0], [2.09, 2.09, 19.09], [2.09, 0.0, 19.09], [0.0, 2.09, 19.09], [0.01, 2.09, 21.18], [2.1, -0.0, 21.18], [2.1, 2.1, 21.18], [0.01, -0.0, 21.16], [2.11, 2.08, 23.27], [2.11, -0.0, 23.25], [0.02, 2.08, 23.25], [0.03, 2.07, 25.35], [2.12, -0.0, 25.42], [2.12, 2.07, 25.34], [0.03, -0.0, 25.51], [2.09, 6.27, 6.58], [2.08, 4.18, 6.51], [4.18, 6.27, 6.51], [4.18, 6.27, 8.6], [2.09, 4.18, 8.6], [2.09, 6.27, 8.63], [4.18, 4.18, 8.64], [2.09, 6.27, 10.72], [2.09, 4.18, 10.72], [4.18, 6.27, 10.72], [0.0, 6.27, 12.82], [2.09, 4.18, 12.82], [2.09, 6.27, 12.82], [0.0, 4.18, 12.82], [2.09, 6.27, 14.91], [2.09, 4.18, 14.91], [0.0, 6.27, 14.91], [0.0, 6.27, 17.0], [2.09, 4.18, 17.0], [2.09, 6.27, 17.0], [0.0, 4.18, 17.0], [2.09, 6.27, 19.09], [2.09, 4.18, 19.09], [0.0, 6.27, 19.09], [4.18, 6.27, 21.19], [2.09, 4.18, 21.19], [2.08, 6.27, 21.2], [0.0, 4.19, 21.2], [2.07, 6.27, 23.31], [2.1, 4.23, 23.31], [4.16, 6.27, 23.35], [4.16, 6.27, 25.38], [2.13, 4.12, 25.43], [2.06, 6.27, 25.52], [0.02, 4.2, 25.34], [2.09, 10.45, 6.58], [2.08, 8.36, 6.51], [4.18, 10.45, 6.51], [4.18, 10.45, 8.6], [2.09, 8.36, 8.6], [2.09, 10.45, 8.63], [4.18, 8.36, 8.64], [2.09, 10.45, 10.72], [2.09, 8.36, 10.72], [4.18, 10.45, 10.72], [0.0, 10.45, 12.82], [2.09, 8.36, 12.82], [2.09, 10.45, 12.82], [0.0, 8.36, 12.82], [2.09, 10.45, 14.91], [2.09, 8.36, 14.91], [0.0, 10.45, 14.91], [0.0, 10.45, 17.0], [2.09, 8.36, 17.0], [2.09, 10.45, 17.0], [0.0, 8.36, 17.0], [2.09, 10.45, 19.09], [2.09, 8.36, 19.09], [0.0, 10.45, 19.09], [0.01, 10.45, 21.18], [2.09, 8.36, 21.19], [2.1, 10.44, 21.18], [0.0, 8.35, 21.2], [2.11, 10.47, 23.27], [2.1, 8.31, 23.31], [0.02, 10.46, 23.25], [0.03, 10.48, 25.35], [2.13, 8.42, 25.43], [2.12, 10.47, 25.34], [0.02, 8.35, 25.34], [2.46, 10.03, 44.69], [1.78, 11.28, 44.68], [1.73, 11.26, 41.38], [2.42, 10.01, 41.38], [2.44, 10.03, 38.08], [1.76, 11.28, 38.08], [1.75, 11.28, 34.87], [2.44, 10.03, 34.87], [2.51, 10.02, 31.61], [1.83, 11.28, 31.64], [1.8, 11.26, 28.48], [2.48, 9.99, 28.53], [2.46, 12.54, 44.69], [1.78, 1.25, 44.68], [1.73, 1.23, 41.38], [2.42, 12.52, 41.38], [2.44, 12.54, 38.08], [1.76, 1.25, 38.08], [1.75, 1.25, 34.87], [2.44, 12.53, 34.87], [2.51, 12.53, 31.65], [1.83, 1.25, 31.65], [1.8, 1.28, 28.48], [2.48, 12.54, 28.43], [0.37, 11.28, 44.69], [3.87, 12.54, 44.68], [3.83, 12.52, 41.38], [0.33, 11.26, 41.38], [0.35, 11.28, 38.08], [3.85, 12.54, 38.08], [3.84, 12.53, 34.87], [0.35, 11.28, 34.87], [0.42, 11.28, 31.64], [3.92, 12.53, 31.65], [3.89, 12.54, 28.46], [0.39, 11.27, 28.45], [2.46, 2.5, 44.69], [1.78, 3.76, 44.68], [1.73, 3.74, 41.38], [2.42, 2.48, 41.38], [2.44, 2.5, 38.08], [1.76, 3.76, 38.08], [1.75, 3.75, 34.87], [2.44, 2.5, 34.87], [2.51, 2.5, 31.61], [1.83, 3.75, 31.58], [1.8, 3.79, 28.22], [2.48, 2.55, 28.53], [0.37, 1.25, 44.69], [3.87, 2.5, 44.68], [3.83, 2.48, 41.38], [0.33, 1.23, 41.38], [0.35, 1.25, 38.08], [3.85, 2.5, 38.08], [3.84, 2.5, 34.87], [0.35, 1.25, 34.87], [0.42, 1.25, 31.64], [3.92, 2.5, 31.62], [3.88, 2.54, 28.45], [0.39, 1.27, 28.46], [2.46, 5.01, 44.69], [1.78, 6.26, 44.68], [1.73, 6.25, 41.38], [2.42, 4.99, 41.38], [2.44, 5.01, 38.08], [1.76, 6.26, 38.08], [1.75, 6.26, 34.87], [2.44, 5.01, 34.87], [2.51, 5.01, 31.53], [1.83, 6.26, 31.51], [1.84, 6.27, 27.16], [2.47, 4.96, 27.74], [0.37, 3.76, 44.69], [3.87, 5.01, 44.68], [3.83, 4.99, 41.38], [0.33, 3.74, 41.38], [0.35, 3.76, 38.08], [3.85, 5.01, 38.08], [3.84, 5.01, 34.87], [0.35, 3.75, 34.87], [0.42, 3.76, 31.57], [3.92, 5.01, 31.53], [3.88, 5.02, 27.89], [0.39, 3.79, 28.25], [2.46, 7.52, 44.69], [1.78, 8.77, 44.68], [1.73, 8.76, 41.38], [2.42, 7.5, 41.38], [2.44, 7.52, 38.08], [1.76, 8.77, 38.08], [1.75, 8.77, 34.87], [2.44, 7.52, 34.87], [2.51, 7.52, 31.53], [1.83, 8.77, 31.58], [1.8, 8.75, 28.22], [2.48, 7.57, 27.74], [0.37, 6.26, 44.69], [3.87, 7.52, 44.68], [3.83, 7.5, 41.38], [0.33, 6.25, 41.38], [0.35, 6.26, 38.08], [3.85, 7.52, 38.08], [3.84, 7.52, 34.87], [0.35, 6.26, 34.87], [0.42, 6.26, 31.51], [3.92, 7.52, 31.52], [3.88, 7.52, 27.88], [0.37, 6.27, 27.55], [0.37, 8.77, 44.69], [3.87, 10.03, 44.68], [3.83, 10.01, 41.38], [0.33, 8.76, 41.38], [0.35, 8.77, 38.08], [3.85, 10.03, 38.08], [3.84, 10.03, 34.87], [0.35, 8.77, 34.87], [0.42, 8.77, 31.57], [3.92, 10.02, 31.61], [3.88, 9.99, 28.45], [0.39, 8.74, 28.25]], "largest_force_eV_per_A": 0.072}, "notes_on_the_results": {"warnings": ["The joined cell has rearranged, moving an atom of B in BN by 1.3 Å, and another search could end elsewhere."]}, "run_times": ["structure search with the learned potential PET-MAD and D3 (225 atoms): 819 s on 16 vCPUs (AMD EPYC).", "r²SCAN+rVV10 potentials and edges of a bulk crystal in our DFT code, 2 runs (4 to 7 atoms): 3 to 17 s each on 16 vCPUs (AMD EPYC, Intel Xeon).", "HSE06 band edges of a bulk crystal in our DFT code, 2 runs (4 to 7 atoms): 4 s each on 16 vCPUs (AMD EPYC, Intel Xeon).", "r²SCAN+rVV10 relaxation of a slab in our DFT code, 5 runs (105 to 225 atoms): 58 to 740 s each on 16 vCPUs (AMD EPYC, Intel Xeon).", "r²SCAN+rVV10 single point of a slab in our DFT code, 5 runs (105 to 225 atoms): 43 to 194 s each on 16 vCPUs (Intel Xeon)."]}